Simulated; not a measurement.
{"reaction": "Mo((CH3)3CN)2Cl2 + SiH4 → Mo((CH3)3CN)2(SiH3)Cl + HCl", "what": "Silylation in the gas: the SiH3 of SiH4 takes the place of Cl on Mo, and that leaves with its H.", "abbreviations": {"(CH3)3CN": "tert-butylimido, bound by N"}, "about": "One reaction of two uncharged molecules in the gas. The first is a precursor for atomic layer or chemical vapour deposition, a fragment of one or the product of its earlier exchanges, and the other a co-reactant, etchant, by-product or radical that it may meet. Such reactions run where doses overlap, and are only analogues of those on a surface. The reaction was listed by rule, so the same pair may react faster in another way, and its molecules may never have been made. Each is taken as a monomer, though some, such as BH3 and many of Al's, dimerise. Formulas show which atoms are joined, and no multiple bonds.", "method": {"program": "PySCF 2.15.1, in Gaussian basis sets with density fitting. Elements beyond Kr have scalar-relativistic core potentials, and lighter ones no relativity.", "search": "The learned potential OrbMol-v2 searched each molecule's shapes, conformers and spins. It sought the path from random guesses with the bonds half made, and by drawing the free molecules together, and followed each saddle down on both sides. Isomers of one complex are taken to interconvert freely.", "structures": "The lowest few forms of each molecule and the lowest path's saddles were relaxed in ωB97X-D3(BJ), in def2-TZVP with def2-SVP on C and H. So were that path's intermediates, and the reactants' complex and the deepest one where the potential binds them by over 34 kJ/mol, in one whole spin. That functional also gave the harmonic vibrations (by finite differences), the dipoles, the Mayer bond orders and the Hirshfeld charges, whose free atoms are spherical, spin-restricted Hartree–Fock ones.", "energies": "Single points on those structures in def2-TZVPD, with no counterpoise correction. ωB97M-V is the main method, and each molecule has the spin that is lowest in it. Open shells are unrestricted, and so is a singlet saddle, pair's complex or molecule with a partly filled d shell, where ωB97X-D3(BJ) finds that lower. Those states were tested for stability only in that functional, from which the others start. The d⁰ molecules of Cr, Ru and Os were tested too, unless a doubt says otherwise, but are taken as open shells only where all four functionals prefer that by 8 kJ/mol or more, since exact exchange favours it. Other singlet molecules are restricted and untested. r²SCAN has no exact exchange, and usually puts barriers too low. Spin–orbit coupling is left out, but for the levels of free O, OH and halogen atoms, which are from separate first-order PBE0 runs in our DFT code.", "thermal_terms": "Ideal gases at 1 bar, of rigid rotors with unscaled harmonic vibrations, each in one conformer. The entropy of modes under about 100 cm⁻¹ is damped by Grimme's formula. All the methods share these terms.", "rates": "Transition-state theory from the free reactants over each saddle, with Eckart's tunnelling. That is in series with their meeting, as hard spheres 5 Å across, and with the products' parting, by detailed balance with such a meeting (or for a single product, with its falling apart at kT/h). They're forward rates, in the limit of high pressure, with any complex in a steady state. An error of 10 kJ/mol changes one eightfold at 300 °C. The shared entropies' error can be tenfold too, and isn't in the spread."}, "known_errors": ["Against measurements on small molecules, ωB97M-V missed three of our five marks. Its reaction enthalpies are off by 7 kJ/mol on average (8%) in 27 cases with no transition metal, which passed, and by 20 (24%) in 14 with one, which missed. Its 16 rates of abstraction are off threefold on average, which passed. Its 12 other rates are off twentyfold, and their changes between like cases by 106%, which missed. The worst are its only two of transition metals: Ti(NMe2)4 with NH3 is ten million times too slow, for no known reason, and Fe(CO)4 with H2, which changes spin, 20,000 times too fast. Its 20 activation energies are off by 7 kJ/mol (42%), which missed. In that order CCSD(T), which lacks that Ti case, is off by 6%, 16%, elevenfold, eightfold and 21%. Four more cases have no calculated rate. Nearly all the rates are of silanes and germanes, and none is of Mo, W, Ru, Rh or Ir, nor of an exchange between centres, a silylation, an addition to an oxo or a transfer of O.", "In 47 random cases with a rate, most of them small, a separate search from other random starts gave one over ten times higher in 1 (2%), by 300,000 times, and over ten times lower in 2.", "DFT refines only the potential's lowest saddle for a stage, unless that fails. "], "molecules": {"Mo((CH3)3CN)2Cl2": {"spin": "singlet", "reacting_bonds": ["Mo–Cl 2.29 Å, order 0.93"], "charges_e": ["Mo +0.70"], "dipole_D": 4.98, "symmetry_number": 2}, "SiH4": {"spin": "singlet", "reacting_bonds": ["H–Si 1.48 Å, order 0.96"], "dipole_D": 0.0, "symmetry_number": 12}, "Mo((CH3)3CN)2(SiH3)Cl": {"spin": "singlet", "reacting_bonds": ["Mo–Si 2.51 Å, order 0.95"], "charges_e": ["Mo +0.59"], "dipole_D": 4.4, "symmetry_number": 1}, "HCl": {"spin": "singlet", "reacting_bonds": ["H–Cl 1.28 Å, order 0.99"], "dipole_D": 1.26, "symmetry_number": 1}}, "reaction_enthalpy_at_298_K_kJ_mol": {"ωB97M-V": 91.1, "PW6B95-D3(BJ)": 95.0, "PBE0-D3(BJ)": 91.0, "r²SCAN-D4": 107.1, "range": "16.1 kJ/mol, 17% of their mean size", "signs": "agree"}, "of_which_zero_point_kJ_mol": -2.1, "reaction_entropy_at_298_K_J_mol_K": 9.5, "ωB97M-V_reaction_free_energy_at_1_bar_kJ_mol": {"100 °C": 87.7, "200 °C": 86.7, "300 °C": 85.6, "400 °C": 84.3}, "paths": [{"whole_spin": "singlet", "tries": 176, "path": "The lowest found. A lower one may exist.", "stages": [{"saddle_between": "the reactants' complex and the products' complex, by descents on the potential, whose saddle is like this one", "imaginary_mode_cm-1": "502i", "enthalpy_over_the_free_reactants_at_298_K_kJ_mol": {"ωB97M-V": 133.1, "PW6B95-D3(BJ)": 124.3, "PBE0-D3(BJ)": 112.1, "r²SCAN-D4": 121.7, "range": "21.0 kJ/mol, 17% of their mean size", "signs": "agree"}, "of_which_zero_point_kJ_mol": -1.3, "entropy_at_298_K_J_mol_K": -148.0, "parting": ["Mo–Cl 2.63 Å, order 0.48", "H–Si 1.93 Å, order 0.20"], "forming": ["Mo–Si 2.63 Å, order 0.75", "H–Cl 1.47 Å, order 0.54"], "other_bonds_between_the_two": ["Mo–H 1.99 Å, order 0.20"], "charge_on_the_first_reactants_atoms_e": 0.02, "structure_Å": "Mo 0.00 0.00 0.00; C 0.02 -3.90 0.16; H -0.37 -4.92 0.01; H -0.15 -3.61 1.21; H 1.11 -3.91 -0.01; C -0.67 -2.92 -0.79; C -2.18 -2.88 -0.52; H -2.38 -2.56 0.51; H -2.62 -3.88 -0.68; H -2.67 -2.17 -1.21; C -0.38 -3.28 -2.25; H 0.70 -3.28 -2.44; H -0.85 -2.54 -2.93; H -0.78 -4.27 -2.49; N -0.08 -1.62 -0.54; C -2.83 2.36 1.39; H -3.80 2.67 1.82; H -2.66 2.92 0.46; H -2.03 2.61 2.11; C -2.83 0.85 1.10; C -2.99 0.05 2.41; H -2.16 0.26 3.09; H -3.01 -1.03 2.20; H -3.94 0.33 2.90; C -3.92 0.49 0.09; H -3.90 -0.58 -0.14; H -4.91 0.73 0.52; H -3.80 1.06 -0.84; N -1.53 0.50 0.57; Cl 2.08 1.27 -0.99; Cl 1.30 0.01 1.94; Si -1.03 0.82 -2.28; H -1.63 2.17 -2.13; H 0.75 1.00 -1.55; H -0.21 0.83 -3.52; H -2.12 -0.17 -2.49"}]}], "rates": {"°C": [100, 200, 300, 400], "log10_rate_constant_cm3_per_molecule_and_s": {"ωB97M-V": [-32.7, -28.6, -25.9, -24.0], "PW6B95-D3(BJ)": [-31.5, -27.7, -25.1, -23.3], "PBE0-D3(BJ)": [-29.8, -26.3, -24.0, -22.3], "r²SCAN-D4": [-31.1, -27.4, -24.9, -23.1], "range": [2.9, 2.3, 1.9, 1.7]}, "ωB97M-V_log10_chance_per_collision": [-23.3, -19.3, -16.6, -14.7], "ωB97M-V_limited_at_300_°C_by": "a saddle", "ωB97M-V_tunnelling_factor_at_the_highest_saddle": [1.2, 1.1, 1.1, 1.1]}, "run_times": ["search over shapes, conformers and spins, with the learned potential OrbMol-v2, 2 runs (31 to 34 atoms): 95 to 265 s each on 16 vCPUs (AMD EPYC, Intel Xeon).", "ωB97X-D3(BJ) relaxations and vibrations, and single points in four functionals, in PySCF, 2 runs (31 to 34 atoms): 3,933 to 6,283 s each on 16 vCPUs (AMD EPYC).", "search over shapes, conformers and spins, with the learned potential OrbMol-v2, 2 runs (2 to 5 atoms): 10 to 13 s each on 4 vCPUs (AMD EPYC, Intel Xeon).", "ωB97X-D3(BJ) relaxations and vibrations, and single points in four functionals, in PySCF, 2 runs (2 to 5 atoms): 8 to 24 s each on 4 vCPUs (AMD EPYC).", "search for a reaction's path, with the learned potential OrbMol-v2, 2 runs (36 atoms): 1,709 to 3,050 s each on 16 vCPUs (AMD EPYC, Intel Xeon).", "ωB97X-D3(BJ) saddle search and vibrations, and single points in four functionals, in PySCF (36 atoms): 6,985 s on 32 vCPUs (AMD EPYC)."]}